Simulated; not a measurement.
{"property": "how strain changes a point defect's energies", "host": "β-Ga2O3", "formula": "Ga2O3", "defect": "F on a site of O paired with Mg on a site of Ga", "symbol": "F_O–Mg_Ga", "method": "Plane-wave PAW DFT, in a supercell of 170 sites with one k-point away from Γ, Gaussian smearing of 0.01 eV and no symmetry, at 0 K and without vibrations, dispersion or spin–orbit coupling. Each charge starts from its own lowest site, structure and spin, which a search of many sites, rebonded shapes and random moves had found in r²SCAN and HSE06, without strain and with an older build. HSE06 relaxed the atoms to 0.005 eV/Å without strain, and to 0.01 at each strain of the series. DD-r²SCAN, r²SCAN and HSEsol each moved the atoms again, without strain. Each method has its own lattice and elastic constants, and its cutoff's middle is 510 eV in HSE06, 570 eV in DD-r²SCAN, 570 eV in r²SCAN and 570 eV in HSEsol. DD-r²SCAN is a dielectric-dependent global hybrid on r²SCAN, whose 26.5% of exact exchange is the inverse of r²SCAN's optical permittivity. G₀W₀ gives only the slope of the host's gap, on r²SCAN's orbitals and lattice and among 4×2×2 k-points, and warned that its gap or screening isn't converged. Each relaxed cell was searched for lower electronic states, with an open shell's net spin held. A strained one starts from the unstrained structure and magnetic order, so another form may come lower under strain. Dipoles come from the stress less the perfect supercell's, averaged over the defect's own symmetry. Charged formation energies have Kumagai and Oba's correction, with r²SCAN's static permittivity and its slope in the strain. Their dipoles take the band edge's own slope, in place of the program's estimated offset.", "known_error": "Against measurements, and as a share of their mean size, HSE06 missed the volumes of 12 dopants in Si, Ge, GaAs and diamond by 20% on average, the pressure shifts of 16 levels in Si, Ge, GaAs and InP by 19%, and the traceless dipoles of 6 defects in Si and diamond by 26%, with every clear sign right. Most of those levels' shifts are largely the band's own. No other host was checked, and so no oxide or nitride.", "definitions": "Strain and stress are positive in tension. The conventional cell's a lies along x and its b in the plane of x and y, and tensors are listed as xx, yy, zz, yz, xz and xy. The elastic dipole is minus the formation energy's slope in the strain, with the atoms' chemical potentials fixed. The relaxation volume is that energy's slope in the pressure, where 1 Å³ is 6.24 meV/GPa. It's the crystal's change of volume at a fixed number of sites. An atom's listed neighbours are only its nearest, and may leave out bonds that are over about a tenth longer. A charged defect's values depend on where its electrons go, and have the Fermi level tied to the valence band's top unless they name the conduction band. Where a strain splits either edge, dipoles and slopes take its mean, while the series takes the highest valence state and the lowest conduction one. Under biaxial strain the crystal is a film on the named plane with a free face, and under uniaxial stress a bar along the named direction with free sides, both by linear elasticity. The values hold only for the printed form and its copies under the host's symmetry. Any form on an unlike site or along an unlike bond wasn't strained, though it can lie close in energy and have slopes of the other sign.", "notes": ["All the methods share a supercell and k-point that needn't have the host's symmetry. Where an unpaired electron has nearly equal orbitals to choose from, that can pick one or turn the dipole.", "r²SCAN has no value for the charge +1, since its spin was shared out differently."], "host_crystal": {"space_group": "C2/m", "a_b_c_Å": {"HSE06": [12.279, 3.042, 5.808], "DD-r²SCAN": [12.163, 3.017, 5.77], "r²SCAN": [12.256, 3.04, 5.809], "HSEsol": [12.166, 3.019, 5.764]}, "β_in_HSE06_degrees": 103.8, "volume_per_atom_Å3": {"HSE06": 10.53, "DD-r²SCAN": 10.28, "r²SCAN": 10.51, "HSEsol": 10.28}, "bulk_modulus_GPa": {"HSE06": 181, "DD-r²SCAN": 197, "r²SCAN": 181, "HSEsol": 190}, "elastic_constants_in_HSE06_GPa": {"C11": 246, "C12": 127, "C13": 135, "C15": -19, "C22": 357, "C23": 81, "C25": 14, "C33": 358, "C35": 8, "C44": 52, "C46": 18, "C55": 76, "C66": 99}, "band_gap_eV": {"HSE06": 4.19, "DD-r²SCAN": 5.74, "r²SCAN": 3.02, "HSEsol": 4.31}, "gap_under_pressure_meV_per_GPa": {"HSE06": 46.3, "DD-r²SCAN": 44.7, "r²SCAN": 45.0, "HSEsol": 44.4, "G₀W₀": 53.8}, "dipole_to_add_per_unit_charge_for_the_conduction_band_in_HSE06_eV": [8.4, 7.8, 9.0, 0.0, -0.6, 0.0]}, "states": [{"charge": 1, "net_spin_μB": 1, "structure_in_HSE06": {"point_group_within_0.04_Å": "1", "in_words": "One F has 1 Ga at 1.90 Å, 1 Mg at 2.11 Å and 1 Ga at 2.21 Å, and lies on a site of O, which in the perfect crystal has 3 neighbours at a mean 1.91 Å. One Mg has 5 O at 1.96 to 2.13 Å and 1 F at 2.11 Å, and lies 0.15 Å from a site of Ga, which in the perfect crystal has 6 neighbours at a mean 2.00 Å. The largest moments, in μB, are 0.82 on O.", "nearest_atoms_Å": ["F 0.20 0.76 -0.71", "Mg -0.19 -0.76 0.71", "Ga -0.32 0.75 -2.54", "O -2.07 -0.78 0.17", "O 1.77 -0.77 1.25", "O -0.31 0.85 1.97", "O -0.30 -2.38 1.99", "O 0.14 -2.34 -0.68", "Ga -0.20 2.39 0.73"]}, "Bader_charges_and_volumes_in_HSE06": "F -0.83 e and 12.8 Å³; Mg +1.76 e and 4.5 Å³; the perfect host's Ga +2.01 e and 7.7 Å³; the perfect host's O -1.34 e and 12.4 Å³", "elastic_dipole_eV": {"HSE06": [4.2, 6.6, 6.3, 0.5, 1.6, 0.3], "DD-r²SCAN": [4.5, 7.1, 6.4, 0.5, 1.8, 0.3], "HSEsol": [4.1, 6.7, 5.9, 0.5, 1.7, 0.3]}, "relaxation_volume_Å3": {"HSE06": 4.9, "DD-r²SCAN": 4.7, "HSEsol": 4.5}, "relaxation_volume_with_the_Fermi_level_at_the_conduction_band_Å3": {"HSE06": 12.3, "DD-r²SCAN": 11.9, "HSEsol": 11.6}, "slopes_of_the_formation_energy": {"meV_per_%_of_biaxial_strain": {"(0 0 1)": {"HSE06": -71, "DD-r²SCAN": -79, "HSEsol": -72}}, "meV_per_%_of_strain_under_uniaxial_stress": {"[1 0 0]": {"HSE06": -7, "DD-r²SCAN": -10, "HSEsol": -8}}}}, {"charge": 0, "net_spin_μB": 0, "structure_in_HSE06": {"point_group_within_0.1_Å": "1", "in_words": "One F has 1 Ga at 1.90 Å, 1 Mg at 2.13 Å and 1 Ga at 2.19 Å, and lies on a site of O, which in the perfect crystal has 3 neighbours at a mean 1.91 Å. One Mg has 5 O at 1.98 to 2.13 Å and 1 F at 2.13 Å, and lies on a site of Ga, which in the perfect crystal has 6 neighbours at a mean 2.00 Å.", "nearest_atoms_Å": ["F 0.20 0.81 -0.67", "Mg -0.18 -0.80 0.67", "Ga -0.34 0.77 -2.50", "O -2.11 -0.73 0.24", "O 0.23 -2.33 -0.57", "O 1.77 -0.72 1.33", "O -0.31 -2.34 2.06", "O -0.32 0.86 2.00", "Ga -0.21 2.40 0.77"]}, "Bader_charges_and_volumes_in_HSE06": "F -0.83 e and 12.8 Å³; Mg +1.76 e and 4.5 Å³", "elastic_dipole_eV": {"HSE06": [3.6, 4.8, 3.9, 0.9, 0.5, 0.2], "DD-r²SCAN": [3.7, 4.9, 3.8, 0.9, 0.5, 0.2], "r²SCAN": [3.4, 4.5, 3.5, 0.9, 0.5, 0.2], "HSEsol": [3.7, 4.9, 3.8, 0.8, 0.5, 0.2]}, "relaxation_volume_Å3": {"HSE06": 3.6, "DD-r²SCAN": 3.3, "r²SCAN": 3.3, "HSEsol": 3.4}, "slopes_of_the_formation_energy": {"meV_per_%_of_biaxial_strain": {"(0 0 1)": {"HSE06": -61, "DD-r²SCAN": -63, "r²SCAN": -58, "HSEsol": -62}}, "meV_per_%_of_strain_under_uniaxial_stress": {"[1 0 0]": {"HSE06": -11, "DD-r²SCAN": -12, "r²SCAN": -11, "HSEsol": -12}}}}], "levels": [{"transition": "(+1/0)", "above_the_valence_band_eV": {"HSE06": 0.5, "DD-r²SCAN": 1.25, "HSEsol": 0.41}, "growth_of_its_distance_from_the_valence_band_meV_per_GPa": {"HSE06": -8, "DD-r²SCAN": -9, "HSEsol": -7}, "growth_of_its_distance_from_the_conduction_band_meV_per_GPa": {"HSE06": 54, "DD-r²SCAN": 53, "HSEsol": 51}}], "agreement_of_the_methods": "Each of the defect's volumes and slopes has 3 to 4 methods. Of the 9 that aren't close to zero, they agree on every sign, and their range is a median 8% of the largest size. They agree on the order of the charges' volumes.", "series_in_HSE06": {"hydrostatic_pressure": {"volume_change_%": [-1.5, 0.0, 1.5], "pressure_GPa": [2.8, 0.0, -2.63], "band_gap_eV": [4.316, 4.19, 4.065], "charge_+1": {"change_in_formation_energy_meV": [80, 0, -85], "the_same_at_the_conduction_band_meV": [206, 0, -210], "mean_distance_from_F_to_its_1_nearest_Ga_Å": [1.896, 1.901, 1.905], "mean_distance_from_Mg_to_its_5_nearest_O_Å": [2.035, 2.047, 2.06]}, "charge_0": {"change_in_formation_energy_meV": [59, 0, -63], "mean_distance_from_F_to_its_1_nearest_Ga_Å": [1.899, 1.904, 1.909], "mean_distance_from_Mg_to_its_5_nearest_O_Å": [2.038, 2.051, 2.064]}, "(+1/0)_above_the_valence_band_eV": [0.475, 0.496, 0.518]}, "biaxial_strain_on_(0 0 1)": {"strain_%": [-2.0, -1.0, 0.0, 1.0, 2.0], "stress_GPa": [-7.17, -3.62, 0.0, 3.62, 7.17], "volume_change_per_unit_strain": 1.39, "band_gap_eV": [4.386, 4.293, 4.19, 4.038, 3.861], "rise_of_the_valence_top_beyond_its_mean_slope_meV": [-2, -1, 0, 41, 98], "charge_+1": {"change_in_formation_energy_meV": [133, 68, 0, -33, -55], "the_same_at_the_conduction_band_meV": [329, 171, 0, -185, -384], "mean_distance_from_F_to_its_1_nearest_Ga_Å": [1.9, 1.901, 1.901, 1.901, 1.899], "mean_distance_from_Mg_to_its_5_nearest_O_Å": [2.022, 2.035, 2.047, 2.061, 2.075]}, "charge_0": {"change_in_formation_energy_meV": [112, 59, 0, -64, -134], "mean_distance_from_F_to_its_1_nearest_Ga_Å": [1.904, 1.905, 1.904, 1.903, 1.901], "mean_distance_from_Mg_to_its_5_nearest_O_Å": [2.025, 2.038, 2.051, 2.065, 2.079]}, "(+1/0)_above_the_valence_band_eV": [0.475, 0.486, 0.496, 0.464, 0.417]}, "uniaxial_stress_along_[1 0 0]": {"strain_%": [-1.0, 0.0, 1.0], "stress_GPa": [-1.6, 0.0, 1.59], "volume_change_per_unit_strain": 0.39, "band_gap_eV": [4.221, 4.19, 4.157], "charge_+1": {"change_in_formation_energy_meV": [6, 0, -4], "the_same_at_the_conduction_band_meV": [37, 0, -38], "mean_distance_from_F_to_its_1_nearest_Ga_Å": [1.898, 1.901, 1.904], "mean_distance_from_Mg_to_its_5_nearest_O_Å": [2.044, 2.047, 2.051]}, "charge_0": {"change_in_formation_energy_meV": [11, 0, -12], "mean_distance_from_F_to_its_1_nearest_Ga_Å": [1.902, 1.904, 1.907], "mean_distance_from_Mg_to_its_5_nearest_O_Å": [2.048, 2.051, 2.055]}, "(+1/0)_above_the_valence_band_eV": [0.501, 0.496, 0.489]}}, "run_times": ["HSE06 relaxation and search for lower states of the perfect supercell, in the DFT code (170 atoms): 29 s on one H200.", "HSE06 relaxation and search for lower states, in the DFT code, 2 runs (170 atoms): 1,953 to 2,293 s each on 16 vCPUs (Intel Xeon).", "HSE06 relaxations and searches for lower states under strain of the perfect supercell, in the DFT code, 2 runs (170 atoms): 53 to 57 s each on one H200.", "HSE06 relaxations and searches for lower states under strain of the perfect supercell, in the DFT code (170 atoms): 91 s on one H100.", "HSE06 relaxations and searches for lower states under strain, in the DFT code, 2 runs (170 atoms): 230 to 259 s each on one H100.", "DD-r²SCAN relaxation and search for lower states of the perfect supercell, in the DFT code (170 atoms): 42 s on one H200.", "DD-r²SCAN relaxation and search for lower states, in the DFT code, 2 runs (170 atoms): 55 to 70 s each on one H100.", "r²SCAN relaxation and search for lower states of the perfect supercell, in the DFT code (170 atoms): 139 s on 8 vCPUs (AMD EPYC).", "r²SCAN relaxation and search for lower states, in the DFT code, 2 runs (170 atoms): 238 to 374 s each on 8 vCPUs (Intel Xeon).", "HSEsol relaxation and search for lower states of the perfect supercell, in the DFT code (170 atoms): 41 s on one H100.", "HSEsol relaxation and search for lower states, in the DFT code, 2 runs (170 atoms): 46 to 59 s each on one H100."]}